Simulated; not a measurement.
{"formula": "La6MnSn2S14", "space_group": "P3", "property": "magnetic ground state among collinear orders", "method": {"name": "r²SCAN", "program": "dft", "known_error": "On insulators without a U in our tests, it told rightly whether a magnet has a net moment or is an antiferromagnet in 124 of 135, missed measured ordered moments by 0.4 μB on average, and gave an order to 9 of 22 that really have none."}, "notes": ["The moments are spins alone, and a site's is that within a sphere whose radius is about 0.4 of its atom's shortest bond.", "A label such as S3 counts that element's sites, in the structure's order.", "The values with spin–orbit coupling rest on a further run, with no atom moved and the spins started along c. All the others leave it out."], "caution": "Some of these results are doubtful; see the notes after them.", "values": {"magnetic_order": "ferromagnetic", "kind_of_order_is_decided_in_this_method": false, "net_moment_μB_per_formula_unit": 5.0, "magnetisation_T": 0.1, "site_moments_μB": {"Mn": 4.34, "S3": 0.03}, "with_spin_orbit": {"sizes_of_spin_moments_μB": {"Mn": 4.34}, "net_spin_moment_μB_per_formula_unit": 5.0}, "without_it_on_the_same_k_points": {"sizes_of_spin_moments_μB": {"Mn": 4.34}, "net_spin_moment_μB_per_formula_unit": 5.0}, "list_of_orders": [{"order": "spins opposed in all of the Mn–Mn pairs at 6.05 Å and none at 10.36 Å", "energy_meV_per_magnetic_atom": -1.0}, {"order": "spins opposed in all of the Mn–Mn pairs at 6.05 Å and 2/3 at 10.36 Å", "energy_meV_per_magnetic_atom": -0.9}, {"order": "spins opposed in none of the Mn–Mn pairs at 6.05 Å and 2/3 at 10.36 Å", "energy_meV_per_magnetic_atom": -0.3}, {"order": "parallel spins", "energy_meV_per_magnetic_atom": 0}]}, "structure": {"cell": {"a": 10.364, "c": 6.049}, "sites": [["La", "3d", 0.1338, 0.3559, 0], ["La", "3d", 0.3574, 0.2248, 0.4959], ["Mn", "1a", 0, 0, 0.7218], ["Sn", "1b", "1/3", "2/3", 0.578], ["Sn", "1c", "2/3", "1/3", 0.0705], ["S", "1b", "1/3", "2/3", 0.189], ["S", "1c", "2/3", "1/3", 0.6822], ["S", "3d", 0.092, 0.2451, 0.484], ["S", "3d", 0.092, 0.5755, 0.7424], ["S", "3d", 0.2444, 0.1501, 0.9539], ["S", "3d", 0.5145, 0.0924, 0.2362]], "relaxed_in": "r²SCAN", "starting_structure": "a guess, made by putting other elements into another crystal's structure, and relaxing or resizing it with learned potentials"}, "ground_state": {"method": "r²SCAN", "program": "dft", "energy_above_hull_meV_per_atom": 0}, "notes_on_the_results": {"notes": ["By their coarse meshes of k-points, the list's energies can be several meV off.", "The magnetic order is undecided, since the lowest states are too close to rank with confidence. One of them has opposed spins and no net moment, and the values are for another.", "No state is clearly lower than this one, of those found from four collinear starts. The list's distances and energies, per Mn, are from rougher runs with fewer k-points, on the structure relaxed from parallel spins. With the full k-points, and relaxed only where that promised a gain, the best other state lies 0.9 meV per Mn lower. That is so slight that parallel spins are shown by convention. The gap depends on the order: in r²SCAN and on the same k-points, another state, with opposed spins and no net moment, has a gap that is 0.14 eV wider.", "Without a U, the gap in r²SCAN of a compound with moments on an open d shell can be several times too narrow."]}}